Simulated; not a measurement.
{"formula": "V14MoIr", "space_group": "P4/mmm", "property": "orbital make-up of the electronic states", "method": {"name": "r²SCAN, with Löwdin's projections of the states", "program": "our DFT code", "known_error": "In our tests on 61 crystals, our DFT code and VASP agreed within 0.05 eV on a centre and 1 point on a share nine times in ten, but another choice of orbitals often changes a share by 10 to 60% of itself, and typically moves a centre by 0.1 eV, or by 0.3 for an early metal's d and 0.7 for a metal's p."}, "notes": ["Our DFT code projects the states on free atoms' orbitals, made orthogonal by Löwdin's method, and our own script averages over energy, so counts and shares are approximate.", "A shell's centre is the mean energy of the middle 80% of its filled states, over all its element's atoms, and its marks are the means around their 10% and 90% points. Its count includes its share of the bonds, so a formally empty shell has one too.", "Energies are from the Fermi level, and states are counted down to −12 eV, or −17 for V 3d and Mo 4d. A shell may have gaps between its marks, so its centre is a mean and needn't be a level. Weight in a distant band can pull a mark far out, and the centre too.", "Densities of states are of both spins, and are converged to about 5%, except beside narrow peaks and in dips. Those at the Fermi level are averaged over about 0.1 eV, so beside a steep edge they take in its tail.", "The rest of the states lies in shells that aren't named, such as most elements' outer s, or in no orbital, as between the atoms. Most metals' empty p shells aren't projected on, so their neighbours' counts and shares take in part of that weight.", "These states are calculated without spin–orbit coupling, which would split Ir 5d.", "The remaining notes are on the crystal's structure and ground state.", "r²SCAN can give a metal moments that are too large, or that the real one lacks, and can choose the wrong order."], "structure": {"cell": {"a": 5.98, "c": 5.988}, "sites": [["V", "1a", 0, 0, 0], ["V", "1c", 0.5, 0.5, 0], ["V", "2e", 0, 0.5, 0.5], ["V", "2f", 0, 0.5, 0], ["V", "8r", 0.2499, 0.2499, 0.2477], ["Mo", "1b", 0, 0, 0.5], ["Ir", "1d", 0.5, 0.5, 0.5]], "relaxed_in": "r²SCAN", "starting_structure": "a guess, made by putting other elements into another crystal's structure, and relaxing or resizing it with learned potentials"}, "values": {"filled_shells": {"V 3d": {"electrons_per_atom": 4.0, "centre_eV": -1.4, "lower_mark_eV": -3.3, "upper_mark_eV": -0.3}, "Mo 4d": {"electrons_per_atom": 5.5, "centre_eV": -2.27, "lower_mark_eV": -3.6, "upper_mark_eV": -0.7}, "Ir 5d": {"electrons_per_atom": 7.8, "centre_eV": -3.92, "lower_mark_eV": -4.5, "upper_mark_eV": -1.9}}, "states_at_the_fermi_level_per_eV_per_atom": 1.26, "mean_states_per_eV_per_atom_in_ranges_from_the_fermi_level": {"−1.5 to 0 eV": 1.63, "−0.3 to 0 eV": 1.56, "0 to 0.3 eV": 1.0, "0 to 1.5 eV": 0.75}, "shares_at_the_fermi_level_percent": {"V 3d": 83, "Mo 4d": 2, "Ir 5d": 1, "the rest": 13}, "states_at_the_fermi_level_per_eV_per_atom_of_its_element": {"V 3d": 1.2, "Mo 4d": 0.48, "Ir 5d": 0.24}}, "ground_state": {"method": "r²SCAN", "program": "our DFT code", "energy_above_hull_meV_per_atom": 11, "magnetic_order": "ferromagnetic"}, "notes_on_the_results": {"notes": ["Within 1.5 eV of the Fermi level the density of states, per eV and atom and averaged over about 0.1 eV, is highest (1.80) at −0.45 eV. It stays above half of that from −1.78 to +0.23 eV, which reaches beyond those 1.5 eV. Within 1.5 eV of the Fermi level it is lowest (0.44) at +0.60 eV."]}, "run_times": {"this_property": ["Our DFT code, r²SCAN single point with density of states, 2 runs (16 atoms, 11×11×11 k-mesh for the density of states, spin-polarised): 78 s (6×6×6 k-mesh) and 2.1 min (9×9×9 k-mesh) on 16 vCPUs (AMD EPYC)."]}}